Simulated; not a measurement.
{"material": "Pa-3 PdSb₂(110) on I-42d AgInS₂(101)", "family": "metals on semiconductors and insulators", "design": {"substrate": "AgInS2", "film": "PdSb2", "fit": 1}, "method": "One abrupt interface between two stoichiometric slabs in vacuum, at 0 K, with the film strained to the substrate. Indices are on the axes of each space group's standard setting. Each crystal was relaxed beforehand in r²SCAN+rVV10 in VASP. The learned potential PET-MAD ranked its faces and endings, and with D3 chose the arrangement, and but for magnetic metals and some other magnets set the film's thinning and inner displacements and each slab's far face, which DFT holds as they are. r²SCAN+rVV10 in our DFT code (PAW, 480 eV, dipole correction) relaxed up to 6 Å on each side of the interface, and the same atoms of each slab alone, for up to three pairs of endings. The values are those of the pair with the highest work of separation less the cost of its two cuts, which is the potential's less what the bare slabs gain in DFT. Band edges are those of the unstrained bulk crystals in HSE06, plus any spin–orbit shift from r²SCAN in VASP, lined up by the atoms' potentials in each slab's middle, and followed to the interface along any field there.", "check_against_measurements": {"summary": "The barriers were compared with published measurements on 249 pairs, whatever face was measured and with a pair's two barriers related by its measured gap, and were 0.45 eV off for electrons and 0.53 for holes (root mean square), with the largest misses on wide gaps. Their differences between two substrates under one metal beat predicting none, though for electrons only narrowly without the gaps of over 5 eV, but those between two metals on one substrate didn't: they were 0.44 eV off against 0.38, though 70% of those measured at 0.2 eV or more had the right sign. The works were compared with those of 62 pairs, mostly from liquid drops on ceramics or glass and then raised by 28% (the median by which the solid metals' calculated surface energies exceed their liquids' measured surface tensions), and were 0.76 J/m² too high on average, most of all on nitrides, SiC and diamond, and their differences were worse than predicting none (1.04 against 0.54 J/m²). The dipole is unchecked. Where two metals' barriers were calculated to differ by 0.65 eV or more, the measured difference was typically a third of that, so a ranking of metals is the calculation's, and may not hold in real contacts. The 25 electron barriers that were calculated at 0.6 eV or less, with 1.5 eV or more for holes, were 0.5 eV too low on average. About a fifth of the library was added after this comparison: most of its magnets, ordered alloys and semimetals, every crystal of over 24 atoms, and those with Pr, Nd or a noble gas. Eleven electron barriers with those metals, seven of them Cr's, were then 0.77 eV off, or 0.43 without Cr on BN, which was 2.2 eV too low. Three more were stopped unfinished.", "properties": {"electron barrier": {"bar": "missed, with an error in a change of substrate of 0.63 eV, against a bar of 0.40 and 1.31 for predicting no change", "least_change_taken_as_resolved": "0.65 eV"}, "hole barrier": {"bar": "missed, with an error in a change of substrate of 0.80 eV, against a bar of 0.40 and 1.71 for predicting no change", "least_change_taken_as_resolved": "0.8 eV"}}, "failed": {"a barrier's change between two metals on one substrate": "an error of 0.44 eV, against a bar of 0.40 and 0.38 for predicting no change", "work of separation": "an error in a change of 1.04 J/m², against a bar of 0.45 and 0.54 for predicting no change"}}, "known_limit": "Against measurements of liquid metals on crystals with a gap, this method's works of separation did worse than predicting no change. They are those of ideal, clean faces, and can be many times the measured ones, above all on diamond, SiC and nitrides. Our DFT code often warns that a k-mesh, which is shifted off Γ, lacks the crystal's symmetry. For 107 bulk crystals with that warning, the HSE06 gaps were within 0.1 eV of VASP's. Its effect on the slabs is untested.", "warnings": ["Nothing tests how far the two crystals would react in time, or whether this interface could be grown. Other faces, endings or oxygen contents can give very different values."], "caution": "Some of these results are doubtful; see the notes after them.", "substrate": {"formula": "AgInS2", "space_group": "I-42d", "lattice_lengths_A": [5.877, 5.877, 11.228], "face": "(101)", "cells_in_the_ending": 1, "outer_planes_before_relaxing": "Ag, S at 0.7 Å, Ag at 1.3 Å, S at 2.0 Å", "on_the_relaxed_bare_face": "each element's outermost atom lies at a depth of 0.0 Å for S, 0.6 Å for Ag and 2.1 Å for In", "hse06_gap_eV": 1.45, "r2scan_rvv10_gap_without_spin_orbit_coupling_eV": 0.78, "spin_orbit_coupling_included": true, "bare_ionisation_energy_eV": 6.26, "bare_electron_affinity_eV": 4.8}, "film": {"formula": "PdSb2", "space_group": "Pa-3", "lattice_lengths_A": [6.495, 6.495, 6.495], "face": "(110)", "cells_in_the_ending": 1, "outer_planes_before_relaxing": "Pd₂Sb₂, Sb₂ at 1.1 Å, Pd₂Sb₂ at 2.3 Å", "on_the_relaxed_bare_face": "each element's outermost atom lies at a depth of 0.0 Å for Sb and 0.4 Å for Pd", "note": "The lattice lengths are the unstrained crystal's, and the bare levels the strained film's.", "bare_work_function_eV": 4.37}, "fit": "2 cells of PdSb₂(110) on 3 of AgInS₂(101), with [1-11] along [1-3-1], in 111.7 Å² and 192 atoms; the film is strained by −2.4% and −4.0% in the plane and +3.6% along its normal", "values": {"electron_barrier_eV": 0.36, "hole_barrier_eV": 1.1, "work_of_separation_J_per_m2": 0.9, "shortest_distance_across_A": 2.37, "interface_dipole_eV": -0.8}, "standard_errors": {"work_of_separation_J_per_m2": 0.01, "electron_barrier_eV": 0.1, "hole_barrier_eV": 0.1, "interface_dipole_eV": 0.18, "shortest_distance_across_A": 0.01}, "definitions": {"electron_barrier_eV": "The substrate's conduction edge less the Fermi level.", "hole_barrier_eV": "The Fermi level less the substrate's valence edge.", "work_of_separation_J_per_m2": "The energy to part the interface into two relaxed slabs, with the film still strained.", "shortest_distance_across_A": "The shortest distance between an atom of the substrate and one of the film.", "interface_dipole_eV": "How far joining raises the film's levels against the substrate's, from where a common vacuum level puts them.", "standard_errors": "Rough allowances for tied endings, a field in a slab, charge in r²SCAN's bands or a semimetal's gap on the k-mesh. They aren't statistical, and leave out the method's own error."}, "search": ["the learned potential PET-MAD, with D3's dispersion, relaxed 120 placings of 6 pairs of endings, and has a work of separation of 0.98 J/m² for this one", "AgInS₂ ends, before relaxing and in one cell of its face, in Ag, S at 0.7 Å, Ag at 1.3 Å, S at 2.0 Å", "PdSb₂ ends, before relaxing and in one cell of its face, in Pd₂Sb₂, Sb₂ at 1.1 Å, Pd₂Sb₂ at 2.3 Å"], "other_endings": ["in the same DFT with AgInS₂ ending in S, In at 0.6 Å, S at 1.2 Å, In at 1.9 Å, which ranks 0.02 J/m² behind: electron barrier 0.56 eV, hole barrier 0.89 eV, dipole −1.16 eV and work of separation 0.87 J/m², with a bare ionisation energy of 6.42 eV for AgInS₂ and Pd–S nearest across (its joined cell's furthest atom, of S, moved 1.00 Å; less sure, for a rearranged bare slab)", "in the same DFT with PdSb₂ ending in Sb, Pd₂Sb₂ at 1.2 Å, Sb₂ at 2.3 Å (the cut goes through a plane of Sb₂, and leaves it partly filled, with Sb), which ranks 0.14 J/m² behind: electron barrier 0.23 eV, hole barrier 1.22 eV, dipole −0.36 eV and work of separation 0.79 J/m², with a bare work function of 4.67 eV for PdSb₂ and Pd–S nearest across (its joined cell's furthest atom, of Ag, moved 1.96 Å; less sure, for charge in r²SCAN's own bands and a rearranged joined cell)", "another pair of endings ties with the first, in this ranking or in the potential's alone, so its values could have come first"], "bonding": "shortest distance across 2.37 Å (Pd–S, the film's atom first); contacts within 1.17 times their covalent radii and 0.7 Å of both atoms' shortest: Pd–S 3.6 per nm² at 2.37–2.48 Å, Pd–Ag 4.5 per nm² at 2.60–2.98 Å, Sb–Ag 10.7 per nm² at 2.73–3.19 Å", "structure": {"cell_A": [[8.815, 6.336, 0.0], [-8.815, 6.336, 0.0], [0.0, 0.0, 53.76]], "symbols": "S In S In S Ag S Ag S In S In S Ag S Ag S In S In S Ag S Ag S In S In S Ag S Ag S In S In S Ag S Ag S In S In S Ag S Ag S In S In S Ag S Ag S In S In S Ag S Ag S In S In S Ag S Ag S In S In S Ag S Ag S In S In S Ag S Ag S In S In S Ag S Ag S In S In S Ag S Ag S In S In S Ag S Ag S In S In S Ag S Ag Sb Sb Pd Pd Sb Sb Sb Sb Pd Pd Sb Sb Sb Sb Pd Pd Sb Sb Sb Sb Pd Pd Sb Sb Sb Sb Pd Pd Sb Sb Sb Sb Pd Pd Sb Sb Sb Sb Pd Pd Sb Sb Sb Sb Pd Pd Sb Sb Sb Sb Pd Pd Sb Sb Sb Sb Pd Pd Sb Sb Sb Sb Pd Pd Sb Sb Sb Sb Pd Pd Sb Sb", "substrate_atoms": 120, "positions_from_the_learned_potential_A": [[-4.53, 4.84, 7.07], [0.38, 6.65, 8.27], [1.47, 8.78, 7.97], [0.01, 10.57, 8.78], [-7.5, 6.24, 9.58], [2.74, 8.29, 10.09], [-4.31, 3.68, 10.8], [-5.86, 5.59, 11.42], [1.47, 7.57, 12.17], [-0.0, 9.47, 12.77], [1.41, 11.4, 13.42], [2.94, 6.98, 14.07], [-1.47, 8.88, 14.67], [-5.88, 4.5, 15.37], [1.53, 6.42, 16.02], [-0.0, 8.35, 16.67], [1.47, 10.3, 17.38], [-0.0, 12.2, 17.98], [-1.53, 7.78, 18.63], [2.94, 9.71, 19.28], [-4.41, 5.27, 19.87], [-0.0, 7.22, 20.58], [1.53, 9.15, 21.23], [-0.0, 11.07, 21.88], [-1.47, 6.69, 22.58], [2.94, 8.59, 23.18], [-4.47, 4.17, 23.83], [-5.88, 6.1, 24.48], [1.47, 8.0, 25.08], [-0.0, 9.95, 25.79], [-7.29, 5.54, 26.44], [2.82, 7.36, 27.13], [-1.44, 9.34, 27.92], [-5.9, 4.84, 28.37], [1.47, 6.81, 29.19], [-0.0, 8.72, 29.87], [1.35, 10.77, 30.24], [-2.89, 6.65, 30.93], [-0.63, 7.69, 32.08], [2.85, 10.26, 32.22], [-1.6, 11.18, 7.07], [-5.5, 6.65, 8.27], [-4.4, 8.78, 7.97], [2.95, 4.23, 8.78], [4.25, 6.24, 9.58], [-3.14, 8.29, 10.09], [-1.38, 10.02, 10.8], [5.9, 5.59, 11.42], [-4.41, 7.57, 12.17], [2.94, 3.13, 12.77], [4.35, 5.06, 13.42], [-2.94, 6.98, 14.07], [1.47, 2.54, 14.67], [5.88, 4.5, 15.37], [-4.35, 6.42, 16.02], [-5.88, 8.35, 16.67], [4.41, 3.96, 17.38], [2.94, 5.86, 17.98], [1.41, 1.45, 18.63], [-2.94, 9.71, 19.28], [-1.47, 11.61, 19.87], [-5.88, 7.22, 20.58], [-4.35, 9.15, 21.23], [2.94, 4.74, 21.88], [-7.35, 6.69, 22.58], [-2.94, 8.59, 23.18], [-1.53, 10.51, 23.83], [5.88, 6.1, 24.48], [-4.41, 8.0, 25.08], [2.94, 3.61, 25.79], [4.47, 5.54, 26.44], [-2.93, 7.47, 27.06], [1.23, 2.96, 27.51], [5.87, 4.91, 28.37], [-4.48, 6.8, 28.98], [2.73, 2.3, 29.33], [3.97, 4.39, 29.9], [8.47, 6.1, 31.64], [1.15, 1.81, 31.13], [-3.87, 9.46, 31.68], [1.34, 4.84, 7.07], [6.25, 6.65, 8.27], [-1.46, 2.44, 7.97], [-2.93, 4.23, 8.78], [-1.63, 6.24, 9.58], [-0.2, 1.95, 10.09], [1.56, 3.68, 10.8], [0.02, 5.59, 11.42], [-1.47, 1.24, 12.17], [-2.94, 3.13, 12.77], [-1.53, 5.06, 13.42], [-0.0, 0.65, 14.07], [4.41, 8.88, 14.67], [-0.0, 4.5, 15.37], [7.41, 6.42, 16.02], [5.88, 8.35, 16.67], [-1.47, 3.96, 17.38], [-2.94, 5.86, 17.98], [4.35, 7.78, 18.63], [-0.0, 3.37, 19.28], [1.47, 5.27, 19.87], [5.88, 7.22, 20.58], [-1.41, 2.81, 21.23], [-2.94, 4.74, 21.88], [4.41, 6.69, 22.58], [-0.0, 2.25, 23.18], [1.41, 4.17, 23.83], [-0.0, 6.1, 24.48], [-1.47, 1.66, 25.08], [-2.94, 3.61, 25.79], [-1.41, 5.54, 26.44], [-0.28, 0.86, 27.21], [4.4, 9.32, 27.73], [0.03, 4.96, 28.35], [7.23, 6.75, 29.31], [-2.91, 2.5, 29.64], [-1.5, 4.48, 30.23], [2.61, 6.25, 31.47], [4.43, 8.35, 31.52], [0.61, 4.12, 31.99], [-4.22, 7.08, 46.69], [6.03, 4.33, 46.62], [-0.66, 11.02, 45.15], [-4.9, 4.87, 45.2], [7.08, 7.09, 45.16], [0.67, 8.76, 45.44], [-7.2, 5.6, 44.19], [3.81, 8.71, 44.36], [-2.87, 7.9, 42.85], [1.58, 7.96, 42.97], [-1.7, 10.27, 42.88], [-4.03, 5.53, 42.82], [-0.6, 0.8, 41.7], [1.56, 10.35, 41.82], [-5.07, 4.77, 40.52], [-0.66, 11.1, 40.52], [-6.24, 7.16, 40.51], [4.92, 8.71, 40.53], [5.95, 5.57, 39.32], [-0.66, 8.73, 39.35], [1.55, 7.95, 38.18], [-2.87, 7.94, 38.14], [2.72, 10.35, 38.14], [0.37, 11.87, 38.11], [-5.07, 7.18, 36.86], [-2.89, 10.31, 36.95], [-0.66, 11.13, 35.75], [-5.09, 4.81, 35.77], [6.98, 7.17, 35.71], [0.52, 8.77, 35.84], [-7.29, 5.47, 34.24], [3.54, 8.72, 34.69], [-2.66, 8.0, 33.45], [1.37, 7.96, 33.45], [-1.65, 10.62, 33.29], [-3.92, 5.6, 33.4], [4.59, 7.08, 46.69], [-2.79, 4.33, 46.62], [-0.66, 4.68, 45.15], [3.91, 4.87, 45.2], [-1.74, 7.09, 45.16], [0.67, 2.43, 45.44], [1.61, 5.6, 44.19], [-5.0, 8.71, 44.36], [5.94, 7.9, 42.85], [1.58, 1.62, 42.97], [-1.7, 3.93, 42.88], [4.78, 5.53, 42.82], [-0.6, 7.14, 41.7], [1.56, 4.01, 41.82], [3.75, 4.77, 40.52], [-0.66, 4.77, 40.52], [2.57, 7.16, 40.51], [-3.9, 8.71, 40.53], [-2.87, 5.57, 39.32], [-0.66, 2.4, 39.35], [1.56, 1.58, 38.15], [5.94, 7.93, 38.13], [2.71, 3.96, 38.17], [0.4, 5.55, 38.17], [3.71, 7.06, 36.99], [-2.88, 3.97, 36.97], [-0.62, 4.76, 35.86], [3.66, 4.73, 35.76], [-1.77, 7.14, 35.79], [0.55, 2.34, 35.81], [1.46, 5.44, 34.24], [-5.03, 8.74, 34.43], [5.81, 7.92, 33.5], [1.47, 1.65, 33.46], [-1.67, 3.85, 33.6], [4.6, 5.6, 33.45]], "relaxed_positions_A": [[-4.53, 4.84, 7.07], [0.38, 6.65, 8.27], [1.47, 8.78, 7.97], [0.01, 10.57, 8.78], [-7.5, 6.24, 9.58], [2.74, 8.29, 10.09], [-4.31, 3.68, 10.8], [-5.86, 5.59, 11.42], [1.47, 7.57, 12.17], [0.0, 9.47, 12.77], [1.41, 11.4, 13.42], [2.94, 6.98, 14.07], [-1.47, 8.88, 14.67], [-5.88, 4.5, 15.37], [1.53, 6.42, 16.02], [0.0, 8.35, 16.67], [1.47, 10.3, 17.38], [0.0, 12.2, 17.98], [-1.53, 7.78, 18.63], [2.94, 9.71, 19.28], [-4.41, 5.27, 19.87], [0.0, 7.22, 20.58], [1.53, 9.15, 21.23], [0.0, 11.07, 21.88], [-1.47, 6.69, 22.58], [2.94, 8.59, 23.18], [-4.47, 4.17, 23.83], [-5.88, 6.1, 24.48], [1.47, 8.0, 25.08], [0.0, 9.95, 25.79], [-7.29, 5.54, 26.44], [2.84, 7.38, 27.14], [-1.44, 9.34, 27.91], [-5.9, 4.85, 28.38], [1.47, 6.83, 29.18], [-0.01, 8.74, 29.87], [1.32, 10.8, 30.22], [-2.84, 6.66, 30.94], [-0.66, 7.7, 32.05], [2.78, 10.25, 32.23], [-1.6, 11.18, 7.07], [-5.5, 6.65, 8.27], [-4.4, 8.78, 7.97], [2.95, 4.23, 8.78], [4.25, 6.24, 9.58], [-3.14, 8.29, 10.09], [-1.38, 10.02, 10.8], [5.9, 5.59, 11.42], [-4.41, 7.57, 12.17], [2.94, 3.13, 12.77], [4.35, 5.06, 13.42], [-2.94, 6.98, 14.07], [1.47, 2.54, 14.67], [5.88, 4.5, 15.37], [-4.35, 6.42, 16.02], [-5.88, 8.35, 16.67], [4.41, 3.96, 17.38], [2.94, 5.86, 17.98], [1.41, 1.45, 18.63], [-2.94, 9.71, 19.28], [-1.47, 11.61, 19.87], [-5.88, 7.22, 20.58], [-4.35, 9.15, 21.23], [2.94, 4.74, 21.88], [-7.35, 6.69, 22.58], [-2.94, 8.59, 23.18], [-1.53, 10.51, 23.83], [5.88, 6.1, 24.48], [-4.41, 8.0, 25.08], [2.94, 3.61, 25.79], [4.47, 5.54, 26.44], [-2.93, 7.47, 27.06], [1.25, 2.98, 27.53], [5.86, 4.91, 28.38], [-4.46, 6.8, 29.01], [2.73, 2.28, 29.37], [3.97, 4.38, 29.91], [8.36, 6.15, 31.58], [1.2, 1.74, 31.19], [-3.85, 9.45, 31.69], [1.34, 4.84, 7.07], [6.25, 6.65, 8.27], [-1.46, 2.44, 7.97], [-2.93, 4.23, 8.78], [-1.63, 6.24, 9.58], [-0.2, 1.95, 10.09], [1.56, 3.68, 10.8], [0.02, 5.59, 11.42], [-1.47, 1.24, 12.17], [-2.94, 3.13, 12.77], [-1.53, 5.06, 13.42], [0.0, 0.65, 14.07], [4.41, 8.88, 14.67], [0.0, 4.5, 15.37], [7.41, 6.42, 16.02], [5.88, 8.35, 16.67], [-1.47, 3.96, 17.38], [-2.94, 5.86, 17.98], [4.35, 7.78, 18.63], [0.0, 3.37, 19.28], [1.47, 5.27, 19.87], [5.88, 7.22, 20.58], [-1.41, 2.81, 21.23], [-2.94, 4.74, 21.88], [4.41, 6.69, 22.58], [0.0, 2.25, 23.18], [1.41, 4.17, 23.83], [0.0, 6.1, 24.48], [-1.47, 1.66, 25.08], [-2.94, 3.61, 25.79], [-1.41, 5.54, 26.44], [-0.24, 0.89, 27.19], [4.39, 9.34, 27.72], [0.05, 4.97, 28.35], [7.22, 6.78, 29.24], [-2.92, 2.52, 29.63], [-1.48, 4.48, 30.23], [2.64, 6.28, 31.45], [4.44, 8.43, 31.54], [0.53, 4.04, 32.01], [-4.22, 7.03, 46.74], [6.03, 4.28, 46.66], [-0.65, 10.97, 45.19], [-4.9, 4.82, 45.25], [7.08, 7.04, 45.2], [0.68, 8.71, 45.48], [-7.19, 5.55, 44.24], [3.82, 8.66, 44.4], [-2.86, 7.85, 42.89], [1.59, 7.91, 43.01], [-1.7, 10.22, 42.92], [-4.03, 5.48, 42.86], [-0.6, 0.75, 41.74], [1.57, 10.3, 41.87], [-5.06, 4.72, 40.56], [-0.66, 11.05, 40.56], [-6.24, 7.11, 40.55], [4.93, 8.66, 40.57], [5.95, 5.52, 39.36], [-0.65, 8.68, 39.39], [1.56, 7.91, 38.21], [-2.87, 7.89, 38.18], [2.72, 10.32, 38.2], [0.37, 11.83, 38.12], [-5.08, 7.16, 36.87], [-2.88, 10.26, 36.98], [-0.65, 11.09, 35.76], [-5.06, 4.78, 35.81], [7.0, 7.13, 35.73], [0.51, 8.72, 35.89], [-7.28, 5.45, 34.3], [3.53, 8.73, 34.67], [-2.65, 8.02, 33.5], [1.33, 7.97, 33.48], [-1.65, 10.72, 33.29], [-3.93, 5.65, 33.46], [4.6, 7.03, 46.74], [-2.78, 4.28, 46.66], [-0.65, 4.63, 45.19], [3.92, 4.82, 45.25], [-1.73, 7.04, 45.2], [0.68, 2.38, 45.48], [1.62, 5.55, 44.24], [-5.0, 8.66, 44.4], [5.95, 7.85, 42.89], [1.59, 1.57, 43.01], [-1.7, 3.88, 42.92], [4.79, 5.48, 42.86], [-0.6, 7.09, 41.74], [1.57, 3.96, 41.87], [3.75, 4.72, 40.56], [-0.66, 4.72, 40.56], [2.58, 7.11, 40.55], [-3.89, 8.66, 40.57], [-2.86, 5.52, 39.36], [-0.65, 2.35, 39.39], [1.57, 1.54, 38.19], [5.94, 7.88, 38.16], [2.73, 3.94, 38.23], [0.42, 5.5, 38.22], [3.71, 7.06, 36.97], [-2.88, 3.91, 37.02], [-0.62, 4.73, 35.93], [3.67, 4.73, 35.8], [-1.78, 7.09, 35.83], [0.54, 2.32, 35.9], [1.39, 5.42, 34.26], [-5.02, 8.77, 34.46], [5.85, 7.91, 33.51], [1.44, 1.68, 33.55], [-1.69, 3.86, 33.69], [4.57, 5.62, 33.49]], "largest_force_eV_per_A": 0.028}, "notes_on_the_results": {"warnings": ["The joined cell has rearranged, moving an atom of Ag in AgInS₂ by 1.3 Å, and another search could end elsewhere.", "The crystals have begun to react or mix, and the values include that. These atoms have lost at least half of their shortest bonds to their own crystal, and are bonded to the other: 1 Ag of AgInS₂ (from S to Pd).", "Alone, the slab of PdSb₂ has rearranged, moving an atom of Sb by 1.3 Å. Its bare levels are that slab's, and the work is measured against it."]}, "run_times": ["structure search with the learned potential PET-MAD and D3 (192 atoms): 876 s on 16 vCPUs (AMD EPYC).", "r²SCAN+rVV10 potentials and edges of a bulk crystal in our DFT code (8 atoms): 7 s on 16 vCPUs (AMD EPYC).", "HSE06 band edges of a bulk crystal in our DFT code (8 atoms): 20 s on 16 vCPUs (AMD EPYC).", "r²SCAN+rVV10 relaxation of a slab in our DFT code, 7 runs (72 to 192 atoms): 71 to 1,049 s each on 16 vCPUs (AMD EPYC, Intel Xeon).", "r²SCAN+rVV10 single point of a slab in our DFT code, 3 runs (192 atoms): 518 to 619 s each on 60 vCPUs (Intel Xeon).", "r²SCAN+rVV10 single point of a slab in our DFT code, 4 runs (72 to 120 atoms): 149 to 252 s each on 16 vCPUs (AMD EPYC, Intel Xeon)."]}